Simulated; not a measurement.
{"formula": "TaNb6Bi", "space_group": "Pm-3", "property": "Bader charges", "method": {"name": "r²SCAN, with Bader's analysis of the density", "program": "our DFT code", "known_error": "In our tests on over 100 crystals, our DFT code's and VASP's mean charges of an element differed by 0.01 e in the median, and by about 0.3 e at most, in perchlorates, where our DFT code's match a calculation with all the electrons."}, "notes": ["A Bader charge is not an oxidation state: in a salt it's usually smaller, and in an alloy it also counts how the atoms share the space.", "Our own script averages the atoms' charges, and gives any maximum of the density on a bond between two like atoms of a non-metal or metalloid to those atoms.", "Electrons between the atoms, as in an electride, count as an atom's unless the density has a maximum there.", "The values leave out spin–orbit coupling."], "values": {"mean_charges_e": {"Ta": -0.24, "Nb": 0.22, "Bi": -1.05}, "mean_basin_volumes_Å3": {"Ta": 19.8, "Nb": 17.7, "Bi": 24.7}}, "structure": {"cell": {"a": 5.321}, "sites": [["Ta", "1a", 0, 0, 0], ["Nb", "6f", 0.2396, 0, 0.5], ["Bi", "1b", 0.5, 0.5, 0.5]], "relaxed_in": "r²SCAN", "starting_structure": "a guess, made by putting other elements into another crystal's structure, and relaxing or resizing it with learned potentials"}, "ground_state": {"method": "r²SCAN", "program": "our DFT code", "energy_above_hull_meV_per_atom": 0, "magnetic_order": "none"}, "run_times": {"this_property": ["Our DFT code, r²SCAN single point with Bader charges (8 atoms, 686 k-points): 41 s on 4 vCPUs (AMD EPYC)."]}}